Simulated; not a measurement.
{"property": "nucleation of a metal on a surface: a small cluster, flat against heaped", "metal": "Pd", "atoms": 2, "substrate": "α-cristobalite SiO₂(101) with 4.9 single silanols per nm²", "series": ["Pd clusters on α-cristobalite SiO₂(101) with 4.9 single silanols per nm², by the number of atoms", "Clusters of 2 atoms on α-cristobalite SiO₂(101) with 4.9 single silanols per nm², by the metal", "Clusters of 2 Pd atoms, by the substrate"], "slab": "The slab was cut from the bulk crystal, with two sheets of tetrahedra. Its lowest layers are held at the bulk's places, and their cut bonds are capped with H. Its top was annealed with the learned potential PET-MAD-S 1.6, and r²SCAN+rVV10 then chose among several forms. Its cell has 112 atoms.", "method": "Plane-wave PAW DFT, with a dipole correction, a 2×2 k-mesh and 0.03 eV of Gaussian smearing, from which the energies are extrapolated to none. r²SCAN+rVV10 (cutoff 570 eV) chose the structures. PBEsol (510 eV) and rev-vdW-DF2 (510 eV) relaxed those again wherever they give a value, with no wider search. All are on r²SCAN+rVV10's lattice. HSE06+D3(BJ) (510 eV) gives single points on r²SCAN+rVV10's structures. In the DFT code each final energy had a search for lower electronic states with collinear spins, which doesn't try every magnetic order. There is no spin–orbit, zero-point or thermal term, and no vibrations were calculated. The free atom is in each method's lowest state, which needn't be the real atom's.", "search": "The learned potentials PET-MAD-S v1.6.0 and PET-OMat-S v1.0.0 (with D3) and a third one relaxed 350 random, grown and altered starts, and any that split or came within 4.3 Å of its periodic image was dropped. r²SCAN+rVV10 at 450 eV on a 1×1 k-mesh shifted off Γ began to relax 16 of their low structures, and went on with 8, of which 3 had the full settings. A potential also chose some of the relaxations' steps, but every structure here ends on DFT's own forces (at most 0.06 eV/Å, or 0.08 in the other relaxed methods).", "definitions": "A cluster is heaped if an atom sits on top of others, or stands over 1.2 Å above one and clearly further from the slab, so an upright one counts. Any other is called flat, and can be tilted, puckered or even three-dimensional. Either may be a saddle. One under which a bond of the slab has parted counts apart, as reacted. Reactions, alloying and defects weren't searched for. But for their difference, the energies are of the lower of flat and heaped, and a positive binding is a gain.", "known_errors": "This method missed our own marks against measurements. In r²SCAN+rVV10, dimers' binding on metals had a median error of 47% (0.09 eV; always guessing the measured median gives 34%), too strong in 6 of 14, with the right sign in 10 of 11 changes over 0.1 eV. Lone atoms' binding, nearly all on metals, had a median error of 26% (0.53 eV; always guessing the measured median gives 15%), too strong in 21 of 26, with the right sign in 48 of 62 changes over 0.1 eV. Whether the flat cluster of six is the lower gave the observed wetting in 50 of 59 pairs, and wrongly said 'wets' in 9 and 'does not wet' in 0, while guessing that metals alone are wetted gets 50. No nitride, silica or passivated face was among these. A search of twice the effort from another seed, on 25 random pairs of this sort, ended over 0.1 eV lower for 8 of 129 structures and as much higher for 1 (by at most 1.2 eV, or 11% of that one's binding against free atoms). It found 6 forms that the first hadn't, and missed 3. With a denser mesh (and a metal one layer thicker) or a wider sheet, the binding per atom of 12 clusters of four against free atoms moved by at most 0.09 eV (2%). Heaped less flat moved by at most 0.11 eV (10% of its mean size), but for one case whose new search missed the lowest heap, by 2.0 eV.", "doubts": ["Bulk Pd is magnetic in r²SCAN+rVV10, which the real metal isn't."], "energies_eV": {"heaped less flat, for the whole cluster (positive if flat is lower)": {"r²SCAN+rVV10": 0.82, "rev-vdW-DF2": 0.77, "HSE06+D3(BJ)": 0.57}, "binding per atom, against lone adatoms": {"r²SCAN+rVV10": 0.26, "PBEsol": 0.19, "rev-vdW-DF2": 0.26, "HSE06+D3(BJ)": 0.19}, "binding of the last atom, against a lone adatom": {"r²SCAN+rVV10": 0.52, "PBEsol": 0.38, "rev-vdW-DF2": 0.53, "HSE06+D3(BJ)": 0.37}, "energy per atom over the bulk metal": {"r²SCAN+rVV10": 2.72, "PBEsol": 2.65, "rev-vdW-DF2": 2.61}, "binding per atom, against free atoms": {"r²SCAN+rVV10": 1.72, "PBEsol": 1.79, "rev-vdW-DF2": 1.42, "HSE06+D3(BJ)": 1.16}}, "agreement_on_the_sign": {"heaped less flat, for the whole cluster (positive if flat is lower)": "all 3 methods agree", "binding per atom, against lone adatoms": "all 4 methods agree"}, "changes_of_form": ["In PBEsol the heaped cluster became flat."], "structures_in_r²SCAN+rVV10": {"surface_cell_ang": [[12.86, 0.0], [-2.05, 12.69]], "flat": {"shape": "a line", "raised_atoms": 0, "distances_between_neighbours_ang": [2.54], "each_atom's_nearest_in_the_slab_ang": ["O 2.09, O 2.10, H 2.24", "H 1.85, O 2.16"], "heights_over_the_clean_slab's_highest_atom_but_H_ang": [0.28, 0.3], "largest_move_of_a_slab_atom_but_H_ang": 0.59, "bader_charge_e": 0.01, "atoms'_Hirshfeld_moments_muB": [0.0, 0.0], "moment_of_the_cell_muB": 0.0, "highest_filled_and_lowest_empty_level_on_the_mesh_from_the_vacuum_eV": [-4.36, -2.44], "binding_within_the_cluster_lifted_off_and_frozen_eV": 1.53, "binding_of_that_frozen_cluster_to_the_slab_eV": 1.91, "distance_to_its_periodic_image_ang": 10.5, "atoms_from_its_middle_ang": ["Pd -0.56 1.14 -0.01", "Pd 0.56 -1.14 0.01"], "nearest_slab_atoms_ang": ["H 1.55 0.41 0.04", "O -2.51 0.56 -0.47", "O 1.51 1.49 -0.07", "O 1.87 -2.79 -0.43", "H -2.82 -0.13 0.14", "H 2.80 -2.60 -0.20", "Si -2.28 0.09 -2.06", "O 0.43 2.87 -2.11", "Si 1.70 2.00 -1.62", "H -1.83 3.76 0.16", "Si 1.54 -3.05 -2.03", "O -1.43 -1.26 -2.20", "O -1.65 1.31 -2.91", "O -0.01 -3.42 -2.28"]}, "heaped": {"shape": "a line", "raised_atoms": 1, "distances_between_neighbours_ang": [2.45], "each_atom's_nearest_in_the_slab_ang": ["H 2.67", "H 2.21, O 2.28, H 2.32, O 2.46"], "heights_over_the_clean_slab's_highest_atom_but_H_ang": [2.73, 0.43], "largest_move_of_a_slab_atom_but_H_ang": 0.49, "bader_charge_e": 0.07, "atoms'_Hirshfeld_moments_muB": [1.0, 0.7], "moment_of_the_cell_muB": 2.0, "highest_filled_and_lowest_empty_level_on_the_mesh_from_the_vacuum_eV": [-5.02, -4.01], "binding_within_the_cluster_lifted_off_and_frozen_eV": 1.57, "binding_of_that_frozen_cluster_to_the_slab_eV": 1.04, "distance_to_its_periodic_image_ang": 12.4, "atoms_from_its_middle_ang": ["Pd 0.19 0.38 1.15", "Pd -0.19 -0.38 -1.15"], "nearest_slab_atoms_ang": ["H 1.03 1.46 -1.14", "O 1.64 -1.54 -1.85", "H -1.69 1.38 -1.18", "O -1.34 -0.35 -3.33", "H 2.49 -1.30 -1.47", "O -2.14 1.83 -1.93", "O 1.68 2.17 -1.38", "Si -2.18 1.06 -3.36", "O 0.03 -2.50 -3.68", "Si -1.46 -1.90 -3.83", "Si 1.58 -2.14 -3.38"]}}, "states_in_HSE06+D3(BJ)": {"flat": {"moment_of_the_cell_muB": 0.0, "highest_filled_and_lowest_empty_level_on_the_mesh_from_the_vacuum_eV": [-4.95, -1.98]}, "heaped": {"moment_of_the_cell_muB": 2.0, "highest_filled_and_lowest_empty_level_on_the_mesh_from_the_vacuum_eV": [-5.13, -3.47]}, "clean slab": {"band_edges_from_the_vacuum_on_a_2x2_mesh_through_Gamma_eV": [-9.17, -1.4]}, "D3's_part_of_heaped_less_flat_which_can_jump_with_coordination_eV": 0.21}, "lone_adatom": {"binding_against_the_free_atom_eV": {"r²SCAN+rVV10": 1.46, "PBEsol": 1.6, "rev-vdW-DF2": 1.15, "HSE06+D3(BJ)": 0.97}, "in_r²SCAN+rVV10": {"each_atom's_nearest_in_the_slab_ang": ["O 2.11, O 2.13"], "heights_over_the_clean_slab's_highest_atom_but_H_ang": [0.15], "largest_move_of_a_slab_atom_but_H_ang": 0.53, "bader_charge_e": -0.03, "atoms'_Hirshfeld_moments_muB": [0.0], "moment_of_the_cell_muB": 0.0, "highest_filled_and_lowest_empty_level_on_the_mesh_from_the_vacuum_eV": [-4.41, -1.74]}}, "free_atom's_unpaired_electrons": {"r²SCAN+rVV10": 0.0, "PBEsol": 0.0, "rev-vdW-DF2": 0.0, "HSE06+D3(BJ)": 0.0}, "bulk_metal_cohesive_energy_eV": {"r²SCAN+rVV10": 4.44, "PBEsol": 4.44, "rev-vdW-DF2": 4.02}, "clean_slab_in_r²SCAN+rVV10": {"band_edges_from_the_vacuum_on_a_2x2_mesh_through_Gamma_eV": [-8.31, -1.59]}, "run_times": ["relaxations with a learned potential, and not DFT, 6 runs (113 to 114 atoms): 1 to 13 s each on one shared H100.", "search for a cluster's structures on the learned potential PET-MAD-S v1.6.0, 2 runs (113 to 114 atoms): 609 to 669 s each on 8 vCPUs (AMD EPYC).", "search for a cluster's structures on the learned potential PET-OMat-S v1.0.0, 2 runs (113 to 114 atoms): 718 to 943 s each on 8 vCPUs (AMD EPYC).", "r²SCAN+rVV10 points of a first look at a cluster, in the DFT code, 15 runs (113 to 114 atoms): 95 to 733 s each on 8 vCPUs (AMD EPYC, AMD EPYC 9755, Intel Xeon).", "r²SCAN+rVV10 points of a first look at a cluster (first steps chosen on PET-MAD-S v1.6.0, corrected to them), in the DFT code, 5 runs (113 to 114 atoms): 125 to 257 s each on 8 vCPUs (AMD EPYC, AMD EPYC 9755, Intel Xeon).", "r²SCAN+rVV10 points of a first look at a cluster (first steps chosen on PET-OMat-S v1.0.0, corrected to them), in the DFT code, 4 runs (113 to 114 atoms): 157 to 431 s each on 8 vCPUs (AMD EPYC, Intel Xeon).", "r²SCAN+rVV10 points that relax a cluster (first steps chosen on PET-MAD-S v1.6.0, corrected to them), in the DFT code, 5 runs (113 to 114 atoms): 37 to 1,398 s each on 8 vCPUs (AMD EPYC, Intel Xeon).", "r²SCAN+rVV10 points that relax a cluster, in the DFT code, 5 runs (113 to 114 atoms): 104 to 261 s each on 8 vCPUs (AMD EPYC, Intel Xeon).", "r²SCAN+rVV10 points that relax a cluster (first steps chosen on PET-OMat-S v1.0.0, corrected to them), in the DFT code, 2 runs (113 to 114 atoms): 120 to 530 s each on 8 vCPUs (AMD EPYC).", "r²SCAN+rVV10 points that relax a cluster, with the search for lower states (first steps chosen on PET-MAD-S v1.6.0, corrected to them), in the DFT code, 2 runs (113 to 114 atoms): 405 to 601 s each on 16 vCPUs (Intel Xeon, Intel Xeon 6975P-C).", "r²SCAN+rVV10 points that relax a cluster, with the search for lower states, in the DFT code, 3 runs (113 to 114 atoms): 232 to 1,063 s each on 16 vCPUs (AMD EPYC, AMD EPYC 9755, Intel Xeon).", "PBEsol points that relax a cluster, with the search for lower states (first steps chosen on PET-MAD-S v1.6.0, corrected to them), in the DFT code, 2 runs (113 to 114 atoms): 111 to 210 s each on 16 vCPUs (AMD EPYC).", "rev-vdW-DF2 points that relax a cluster, with the search for lower states (first steps chosen on PET-MAD-S v1.6.0, corrected to them), in the DFT code, 2 runs (113 to 114 atoms): 156 to 167 s each on 16 vCPUs (AMD EPYC).", "HSE06+D3(BJ) single point of a cluster on its slab, with the search for lower states, in the DFT code, 3 runs (113 to 114 atoms): 1,008 to 1,528 s each on 32 vCPUs (AMD EPYC, AMD EPYC 9755, Intel Xeon).", "r²SCAN+rVV10 single points of a cluster lifted off its slab, with the search for lower states, in the DFT code, 2 runs (2 atoms): 68 to 78 s each on 8 vCPUs (AMD EPYC, AMD EPYC 9755).", "PBEsol points that relax a cluster, with the search for lower states, in the DFT code (114 atoms): 832 s on 16 vCPUs (Intel Xeon).", "rev-vdW-DF2 points that relax a cluster, with the search for lower states, in the DFT code (114 atoms): 234 s on 16 vCPUs (AMD EPYC).", "r²SCAN+rVV10 relaxation of a clean slab (112 atoms): 195 s on 16 vCPUs (AMD EPYC).", "test of whether clusters break a slab's bonds, on the learned potential PET-MAD-S v1.6.0 (116 atoms): 452 s on 4 vCPUs (AMD EPYC).", "test of whether clusters break a slab's bonds, on the learned potential PET-OMat-S v1.0.0 (116 atoms): 301 s on 4 vCPUs (AMD EPYC).", "drawing of a cluster's random starts, 14 runs (113 to 118 atoms): 2 to 3 s each on 4 vCPUs (AMD EPYC, Intel Xeon).", "PBEsol relaxation of a clean slab, 2 runs (112 atoms): 44 to 84 s each on 16 vCPUs (AMD EPYC).", "rev-vdW-DF2 relaxation of a clean slab, 2 runs (112 atoms): 49 to 113 s each on 16 vCPUs (AMD EPYC).", "r²SCAN+rVV10 single point of a clean slab, with the search for lower states, in the DFT code (112 atoms): 94 s on 16 vCPUs (AMD EPYC).", "r²SCAN+rVV10 states of a free atom in the DFT code (1 atoms): 141 s on 8 vCPUs (AMD EPYC).", "r²SCAN+rVV10 relaxation of a bulk metal in the DFT code (1 atoms): 12 s on 8 vCPUs (AMD EPYC).", "r²SCAN+rVV10 single point of a clean slab, for its band edges, in the DFT code (112 atoms): 8 s on one H200.", "PBEsol single point of a clean slab, with the search for lower states, in the DFT code (112 atoms): 57 s on 16 vCPUs (AMD EPYC).", "PBEsol states of a free atom in the DFT code (1 atoms): 21 s on 8 vCPUs (AMD EPYC).", "PBEsol relaxation of a bulk metal in the DFT code (1 atoms): 9 s on 8 vCPUs (AMD EPYC).", "rev-vdW-DF2 single point of a clean slab, with the search for lower states, in the DFT code (112 atoms): 94 s on 16 vCPUs (AMD EPYC).", "rev-vdW-DF2 states of a free atom in the DFT code (1 atoms): 38 s on 8 vCPUs (AMD EPYC).", "rev-vdW-DF2 relaxation of a bulk metal in the DFT code (1 atoms): 10 s on 8 vCPUs (AMD EPYC).", "HSE06+D3(BJ) single point of a clean slab, with the search for lower states, in the DFT code (112 atoms): 38 s on one H200.", "HSE06+D3(BJ) states of a free atom in the DFT code (1 atoms): 50 s on 8 vCPUs (Intel Xeon).", "HSE06+D3(BJ) single point of a clean slab, for its band edges, in the DFT code (112 atoms): 12 s on one H200."]}